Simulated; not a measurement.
{"material": "Fm-3m LaSe(100) on F-43m AlAs(110)", "family": "metals on semiconductors and insulators", "design": {"substrate": "AlAs", "film": "LaSe", "fit": 1}, "method": "One abrupt interface between two stoichiometric slabs in vacuum, at 0 K, with the film strained to the substrate. Indices are on the axes of each space group's standard setting. Each crystal was relaxed beforehand in r²SCAN+rVV10 in VASP. The learned potential PET-MAD ranked its faces and endings, and with D3 chose the arrangement, and but for magnetic metals and some other magnets set the film's thinning and inner displacements and each slab's far face, which DFT holds as they are. r²SCAN+rVV10 in our DFT code (PAW, 480 eV, dipole correction) relaxed up to 6 Å on each side of the interface, and the same atoms of each slab alone, for up to three pairs of endings. The values are those of the pair with the highest work of separation less the cost of its two cuts, which is the potential's less what the bare slabs gain in DFT. Band edges are those of the unstrained bulk crystals in HSE06, plus any spin–orbit shift from r²SCAN in VASP, lined up by the atoms' potentials in each slab's middle, and followed to the interface along any field there.", "check_against_measurements": {"summary": "The barriers were compared with published measurements on 249 pairs, whatever face was measured and with a pair's two barriers related by its measured gap, and were 0.45 eV off for electrons and 0.53 for holes (root mean square), with the largest misses on wide gaps. Their differences between two substrates under one metal beat predicting none, though for electrons only narrowly without the gaps of over 5 eV, but those between two metals on one substrate didn't: they were 0.44 eV off against 0.38, though 70% of those measured at 0.2 eV or more had the right sign. The works were compared with those of 62 pairs, mostly from liquid drops on ceramics or glass and then raised by 28% (the median by which the solid metals' calculated surface energies exceed their liquids' measured surface tensions), and were 0.76 J/m² too high on average, most of all on nitrides, SiC and diamond, and their differences were worse than predicting none (1.04 against 0.54 J/m²). The dipole is unchecked. Where two metals' barriers were calculated to differ by 0.65 eV or more, the measured difference was typically a third of that, so a ranking of metals is the calculation's, and may not hold in real contacts. The 25 electron barriers that were calculated at 0.6 eV or less, with 1.5 eV or more for holes, were 0.5 eV too low on average. About a fifth of the library was added after this comparison: most of its magnets, ordered alloys and semimetals, every crystal of over 24 atoms, and those with Pr, Nd or a noble gas. Eleven electron barriers with those metals, seven of them Cr's, were then 0.77 eV off, or 0.43 without Cr on BN, which was 2.2 eV too low. Three more were stopped unfinished.", "properties": {"electron barrier": {"bar": "missed, with an error in a change of substrate of 0.63 eV, against a bar of 0.40 and 1.31 for predicting no change", "least_change_taken_as_resolved": "0.65 eV"}, "hole barrier": {"bar": "missed, with an error in a change of substrate of 0.80 eV, against a bar of 0.40 and 1.71 for predicting no change", "least_change_taken_as_resolved": "0.8 eV"}}, "failed": {"a barrier's change between two metals on one substrate": "an error of 0.44 eV, against a bar of 0.40 and 0.38 for predicting no change", "work of separation": "an error in a change of 1.04 J/m², against a bar of 0.45 and 0.54 for predicting no change"}}, "known_limit": "Against measurements of liquid metals on crystals with a gap, this method's works of separation did worse than predicting no change. They are those of ideal, clean faces, and can be many times the measured ones, above all on diamond, SiC and nitrides. Our DFT code often warns that a k-mesh, which is shifted off Γ, lacks the crystal's symmetry. For 107 bulk crystals with that warning, the HSE06 gaps were within 0.1 eV of VASP's. Its effect on the slabs is untested.", "warnings": ["Nothing tests how far the two crystals would react in time, or whether this interface could be grown. Other faces, endings or oxygen contents can give very different values."], "substrate": {"formula": "AlAs", "space_group": "F-43m", "lattice_lengths_A": [5.667, 5.667, 5.667], "face": "(110)", "cells_in_the_ending": 1, "outer_planes_before_relaxing": "AlAs, AlAs at 2.0 Å", "on_the_relaxed_bare_face": "each element's outermost atom lies at a depth of 0.0 Å for As and 0.7 Å for Al", "hse06_gap_eV": 1.98, "r2scan_rvv10_gap_without_spin_orbit_coupling_eV": 1.76, "spin_orbit_coupling_included": true, "bare_ionisation_energy_eV": 5.74, "bare_electron_affinity_eV": 3.76}, "film": {"formula": "LaSe", "space_group": "Fm-3m", "lattice_lengths_A": [6.083, 6.083, 6.083], "face": "(100)", "cells_in_the_ending": 1, "outer_planes_before_relaxing": "LaSe, LaSe at 3.0 Å", "on_the_relaxed_bare_face": "each element's outermost atom lies at a depth of 0.0 Å for Se and 0.3 Å for La", "note": "The lattice lengths are the unstrained crystal's, and the bare levels the strained film's.", "bare_work_function_eV": 2.28}, "fit": "6 cells of LaSe(100) on 5 of AlAs(110), with [01-3] along [1-11], in 113.6 Å² and 138 atoms; the film is strained by +4.2% and −1.8% in the plane and −0.1% along its normal", "values": {"electron_barrier_eV": 0.76, "hole_barrier_eV": 1.22, "work_of_separation_J_per_m2": 0.91, "shortest_distance_across_A": 2.93, "interface_dipole_eV": -2.25}, "standard_errors": {}, "definitions": {"electron_barrier_eV": "The substrate's conduction edge less the Fermi level.", "hole_barrier_eV": "The Fermi level less the substrate's valence edge.", "work_of_separation_J_per_m2": "The energy to part the interface into two relaxed slabs, with the film still strained.", "shortest_distance_across_A": "The shortest distance between an atom of the substrate and one of the film.", "interface_dipole_eV": "How far joining raises the film's levels against the substrate's, from where a common vacuum level puts them."}, "search": ["the learned potential PET-MAD, with D3's dispersion, relaxed 32 placings, and has a work of separation of 0.85 J/m² for this one", "AlAs ends, before relaxing and in one cell of its face, in AlAs, AlAs at 2.0 Å", "LaSe ends, before relaxing and in one cell of its face, in LaSe, LaSe at 3.0 Å"], "other_endings": [], "bonding": "shortest distance across 2.93 Å (La–As, the film's atom first); contacts within 1.17 times their covalent radii and 0.7 Å of both atoms' shortest: La–As 6.2 per nm² at 2.93–3.50 Å, La–Al 6.2 per nm² at 3.06–3.72 Å", "structure": {"cell_A": [[-8.015, 5.667, 0.0], [-4.007, -11.334, 0.0], [0.0, 0.0, 43.2]], "symbols": "Al As Al As Al As Al As Al As Al As Al As Al As Al As Al As Al As Al As Al As Al As Al As Al As Al As Al As Al As Al As Al As Al As Al As Al As Al As Al As Al As Al As Al As Al As Al As Al As Al As Al As Al As Al As Al As Al As Al As Al As Al As Al As Al As Al As Al As La Se La Se La Se La Se La Se La Se La Se La Se La Se La Se La Se La Se La Se La Se La Se La Se La Se La Se La Se La Se La Se La Se La Se La Se", "substrate_atoms": 90, "positions_from_the_learned_potential_A": [[-8.02, -6.1, 8.02], [-6.01, -1.59, 7.34], [-6.01, -2.82, 9.46], [-8.02, -4.24, 9.57], [-8.01, -5.68, 11.58], [-6.01, -1.44, 11.54], [-6.01, -2.83, 13.56], [-8.01, -4.25, 13.56], [-8.01, -5.67, 15.56], [-6.01, -1.42, 15.56], [-6.01, -2.83, 17.57], [-8.01, -4.25, 17.57], [-8.01, -5.65, 19.57], [-6.02, -1.46, 19.61], [-6.03, -2.83, 21.65], [-7.98, -4.33, 21.65], [-7.99, -5.67, 23.77], [-6.03, -1.46, 23.75], [-8.02, -0.43, 8.02], [-6.01, 4.08, 7.34], [-6.01, 2.85, 9.46], [-8.02, 1.43, 9.57], [-8.01, -0.01, 11.58], [-6.01, 4.22, 11.54], [-6.01, 2.83, 13.56], [-8.01, 1.42, 13.56], [-8.01, 0.0, 15.56], [-10.02, -7.08, 15.56], [-6.01, 2.83, 17.57], [-8.01, 1.42, 17.57], [-8.02, -0.02, 19.54], [-10.01, -7.06, 19.56], [-6.15, 2.89, 21.56], [-8.03, 1.36, 21.54], [-7.97, 0.29, 23.77], [-6.09, 4.08, 23.74], [-4.01, -6.1, 8.02], [-2.01, -1.59, 7.34], [-2.0, -2.82, 9.46], [-4.01, -4.24, 9.57], [-4.01, -5.68, 11.58], [-2.0, -1.44, 11.54], [-2.0, -2.83, 13.56], [-4.01, -4.25, 13.56], [-4.01, -5.67, 15.56], [-2.0, -1.42, 15.56], [-2.0, -2.83, 17.57], [-4.01, -4.25, 17.57], [-3.99, -5.66, 19.56], [-2.02, -1.43, 19.62], [-1.98, -2.88, 21.61], [-4.01, -4.27, 21.64], [-3.98, -6.15, 23.18], [-2.09, -1.44, 23.7], [-4.01, -0.43, 8.02], [-6.01, -7.25, 7.34], [-6.01, -8.49, 9.46], [-4.01, 1.43, 9.57], [-4.01, -0.01, 11.58], [-6.01, -7.11, 11.54], [-6.01, -8.5, 13.56], [-4.01, 1.42, 13.56], [-4.01, 0.0, 15.56], [-6.01, -7.08, 15.56], [-6.01, -8.5, 17.57], [-4.01, 1.42, 17.57], [-4.04, -0.02, 19.52], [-6.0, -7.07, 19.56], [-6.03, -8.54, 21.48], [-4.09, 1.51, 21.45], [-4.08, -0.3, 22.97], [-6.05, -7.33, 23.55], [-8.02, 5.24, 8.02], [-10.02, -1.59, 7.34], [-10.02, -2.82, 9.46], [-4.01, -9.91, 9.57], [-8.01, 5.65, 11.58], [-10.02, -1.44, 11.54], [-10.02, -2.83, 13.56], [-4.01, -9.92, 13.56], [-4.01, -11.33, 15.56], [-10.02, -1.42, 15.56], [-10.02, -2.83, 17.57], [-4.01, -9.92, 17.57], [-8.01, 5.65, 19.51], [-10.02, -1.44, 19.61], [-9.9, -2.83, 21.63], [-3.96, -9.87, 21.49], [-8.03, 5.27, 22.97], [-9.83, -1.5, 23.74], [-3.27, -8.46, 35.57], [-8.28, -3.74, 35.86], [-8.28, -3.74, 32.72], [-3.27, -8.46, 32.68], [-3.28, -8.47, 29.72], [-8.27, -3.74, 29.56], [-8.35, -3.64, 26.27], [-3.38, -8.55, 26.74], [-1.26, -2.79, 35.57], [-6.27, 1.93, 35.86], [-6.27, 1.92, 32.72], [-1.27, -2.8, 32.68], [-1.26, -2.81, 29.75], [-6.27, 1.92, 29.56], [-6.35, 1.92, 26.19], [-1.22, -2.86, 26.81], [-3.27, 0.98, 35.57], [-0.26, 0.04, 35.86], [-0.26, 0.04, 32.72], [-3.27, 0.98, 32.68], [-3.28, 0.99, 29.69], [-0.3, 0.03, 29.57], [-0.27, -0.08, 26.41], [-3.29, 1.05, 26.6], [-9.28, -6.57, 35.57], [-6.27, -7.52, 35.86], [-6.27, -7.52, 32.72], [-9.28, -6.57, 32.68], [-9.29, -6.57, 29.77], [-6.28, -7.5, 29.61], [-6.36, -7.37, 26.46], [-9.34, -6.53, 26.88], [-5.27, -4.68, 35.57], [-2.27, -5.63, 35.86], [-2.26, -5.63, 32.72], [-5.27, -4.68, 32.68], [-5.25, -4.67, 29.69], [-2.25, -5.65, 29.58], [-2.09, -5.69, 26.39], [-5.16, -4.63, 26.63], [-7.28, -0.91, 35.57], [-4.27, -1.85, 35.86], [-4.27, -1.85, 32.72], [-7.28, -0.91, 32.68], [-7.26, -0.92, 29.77], [-4.25, -1.84, 29.55], [-4.2, -1.83, 26.28], [-7.2, -0.93, 26.88]], "relaxed_positions_A": [[-8.02, -6.1, 8.02], [-6.01, -1.59, 7.34], [-6.01, -2.82, 9.46], [-8.02, -4.24, 9.57], [-8.01, -5.68, 11.58], [-6.01, -1.44, 11.54], [-6.01, -2.83, 13.56], [-8.01, -4.25, 13.56], [-8.01, -5.67, 15.56], [-6.01, -1.42, 15.56], [-6.01, -2.83, 17.57], [-8.01, -4.25, 17.57], [-7.99, -5.65, 19.6], [-6.01, -1.45, 19.61], [-6.0, -2.83, 21.67], [-7.97, -4.31, 21.68], [-8.03, -5.8, 23.73], [-5.95, -1.39, 23.7], [-8.02, -0.43, 8.02], [-6.01, 4.08, 7.34], [-6.01, 2.85, 9.46], [-8.02, 1.43, 9.57], [-8.01, -0.01, 11.58], [-6.01, 4.22, 11.54], [-6.01, 2.83, 13.56], [-8.01, 1.42, 13.56], [-8.01, 0.0, 15.56], [-10.02, -7.08, 15.56], [-6.01, 2.83, 17.57], [-8.01, 1.42, 17.57], [-8.01, -0.01, 19.57], [-9.98, -7.08, 19.55], [-6.05, 2.83, 21.54], [-8.01, 1.39, 21.56], [-7.97, 0.2, 23.73], [-5.97, 3.91, 23.68], [-4.01, -6.1, 8.02], [-2.01, -1.59, 7.34], [-2.0, -2.82, 9.46], [-4.01, -4.24, 9.57], [-4.01, -5.68, 11.58], [-2.0, -1.44, 11.54], [-2.0, -2.83, 13.56], [-4.01, -4.25, 13.56], [-4.01, -5.67, 15.56], [-2.0, -1.42, 15.56], [-2.0, -2.83, 17.57], [-4.01, -4.25, 17.57], [-3.97, -5.66, 19.57], [-1.98, -1.45, 19.61], [-1.93, -2.79, 21.71], [-3.95, -4.24, 21.62], [-3.94, -6.11, 23.17], [-1.99, -1.41, 23.8], [-4.01, -0.43, 8.02], [-6.01, -7.25, 7.34], [-6.01, -8.49, 9.46], [-4.01, 1.43, 9.57], [-4.01, -0.01, 11.58], [-6.01, -7.11, 11.54], [-6.01, -8.5, 13.56], [-4.01, 1.42, 13.56], [-4.01, 0.0, 15.56], [-6.01, -7.08, 15.56], [-6.01, -8.5, 17.57], [-4.01, 1.42, 17.57], [-3.99, -0.05, 19.51], [-5.98, -7.07, 19.57], [-5.92, -8.57, 21.51], [-3.99, 1.49, 21.42], [-3.93, -0.28, 23.0], [-5.97, -7.28, 23.56], [-8.02, 5.24, 8.02], [-10.02, -1.59, 7.34], [-10.02, -2.82, 9.46], [-4.01, -9.91, 9.57], [-8.01, 5.65, 11.58], [-10.02, -1.44, 11.54], [-10.02, -2.83, 13.56], [-4.01, -9.92, 13.56], [-4.01, -11.33, 15.56], [-10.02, -1.42, 15.56], [-10.02, -2.83, 17.57], [-4.01, -9.92, 17.57], [-7.98, 5.64, 19.54], [-10.0, -1.43, 19.59], [-9.94, -2.85, 21.62], [-3.91, -9.96, 21.53], [-7.75, 5.68, 23.56], [-9.84, -1.53, 23.75], [-3.34, -8.44, 35.59], [-8.35, -3.72, 35.88], [-8.35, -3.72, 32.74], [-3.35, -8.44, 32.7], [-3.35, -8.45, 29.73], [-8.36, -3.72, 29.54], [-8.58, -3.69, 26.2], [-3.53, -8.43, 26.78], [-1.34, -2.77, 35.59], [-6.35, 1.95, 35.88], [-6.35, 1.95, 32.74], [-1.34, -2.77, 32.7], [-1.33, -2.79, 29.76], [-6.35, 1.94, 29.56], [-6.47, 1.96, 26.14], [-1.33, -2.87, 26.84], [-3.34, 1.01, 35.59], [-0.34, 0.06, 35.88], [-0.34, 0.06, 32.74], [-3.35, 1.0, 32.7], [-3.38, 1.01, 29.71], [-0.37, 0.07, 29.65], [-0.51, 0.01, 26.52], [-3.47, 1.08, 26.63], [-9.36, -6.55, 35.59], [-6.35, -7.49, 35.88], [-6.35, -7.5, 32.74], [-9.36, -6.55, 32.7], [-9.38, -6.54, 29.77], [-6.37, -7.48, 29.6], [-6.52, -7.34, 26.44], [-9.52, -6.5, 26.89], [-5.35, -4.66, 35.59], [-2.34, -5.61, 35.88], [-2.34, -5.61, 32.74], [-5.35, -4.66, 32.7], [-5.33, -4.65, 29.69], [-2.33, -5.63, 29.59], [-2.17, -5.69, 26.41], [-5.26, -4.63, 26.62], [-7.35, -0.88, 35.59], [-4.35, -1.83, 35.88], [-4.34, -1.83, 32.74], [-7.35, -0.88, 32.7], [-7.33, -0.89, 29.75], [-4.32, -1.83, 29.54], [-4.24, -1.85, 26.22], [-7.29, -0.97, 26.84]], "largest_force_eV_per_A": 0.059}, "run_times": ["structure search with the learned potential PET-MAD and D3 (138 atoms): 182 s on 16 vCPUs (Intel Xeon).", "r²SCAN+rVV10 potentials and edges of a bulk crystal in our DFT code (2 atoms): 4 s on 16 vCPUs (AMD EPYC).", "HSE06 band edges of a bulk crystal in our DFT code (2 atoms): 6 s on 16 vCPUs (AMD EPYC).", "r²SCAN+rVV10 relaxation of a slab in our DFT code, 3 runs (48 to 138 atoms): 31 to 533 s each on 16 vCPUs (AMD EPYC, Intel Xeon).", "r²SCAN+rVV10 single point of a slab in our DFT code, 3 runs (48 to 138 atoms): 61 to 373 s each on 16 vCPUs (AMD EPYC, Intel Xeon)."]}